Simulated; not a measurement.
{"reaction": "Co(tmeda)Cl2 + H → Co(CH3N(CH3)CH2CHN(CH3)CH3)Cl2 + H2", "what": "Abstraction in the gas: H takes H from C.", "abbreviations": {"tmeda": "tetramethylethylenediamine, C6H16N2"}, "about": "One reaction of two uncharged molecules in the gas. The first is a precursor for atomic layer or chemical vapour deposition, a fragment of one or the product of its earlier exchanges, and the other a co-reactant, etchant, by-product or radical that it may meet. Such reactions run where doses overlap, and are only analogues of those on a surface. The reaction was listed by rule, so the same pair may react faster in another way, and its molecules may never have been made. Each is taken as a monomer, though some, such as BH3 and many of Al's, dimerise. Formulas show which atoms are joined, and no multiple bonds.", "method": {"program": "PySCF 2.15.1, in Gaussian basis sets with density fitting. Elements beyond Kr have scalar-relativistic core potentials, and lighter ones no relativity.", "search": "The learned potential OrbMol-v2 searched each molecule's shapes, conformers and spins. It sought the path from random guesses with the bonds half made, and by drawing the free molecules together, and followed each saddle down on both sides. Isomers of one complex are taken to interconvert freely.", "structures": "The lowest few forms of each molecule and the lowest path's saddles were relaxed in ωB97X-D3(BJ), in def2-TZVP with def2-SVP on C and H. So were that path's intermediates, and the reactants' complex and the deepest one where the potential binds them by over 34 kJ/mol, in one whole spin. That functional also gave the harmonic vibrations (by finite differences), the dipoles, the Mayer bond orders and the Hirshfeld charges, whose free atoms are spherical, spin-restricted Hartree–Fock ones.", "energies": "Single points on those structures in def2-TZVPD, with no counterpoise correction. ωB97M-V is the main method, and each molecule has the spin that is lowest in it. Open shells are unrestricted, and so is a singlet saddle, pair's complex or molecule with a partly filled d shell, where ωB97X-D3(BJ) finds that lower. Those states were tested for stability only in that functional, from which the others start. The d⁰ molecules of Cr, Ru and Os were tested too, unless a doubt says otherwise, but are taken as open shells only where all four functionals prefer that by 8 kJ/mol or more, since exact exchange favours it. Other singlet molecules are restricted and untested. r²SCAN has no exact exchange, and usually puts barriers too low. Spin–orbit coupling is left out, but for the levels of free O, OH and halogen atoms, which are from separate first-order PBE0 runs in our DFT code.", "thermal_terms": "Ideal gases at 1 bar, of rigid rotors with unscaled harmonic vibrations, each in one conformer. The entropy of modes under about 100 cm⁻¹ is damped by Grimme's formula. All the methods share these terms.", "rates": "Transition-state theory from the free reactants over each saddle, with Eckart's tunnelling. That is in series with their meeting, as hard spheres 5 Å across, and with the products' parting, by detailed balance with such a meeting (or for a single product, with its falling apart at kT/h). They're forward rates, in the limit of high pressure, with any complex in a steady state. An error of 10 kJ/mol changes one eightfold at 300 °C. The shared entropies' error can be tenfold too, and isn't in the spread."}, "known_errors": ["Against measurements on small molecules, ωB97M-V missed three of our five marks. Its reaction enthalpies are off by 7 kJ/mol on average (8%) in 27 cases with no transition metal, which passed, and by 20 (24%) in 14 with one, which missed. Its 16 rates of abstraction are off threefold on average, which passed. Its 12 other rates are off twentyfold, and their changes between like cases by 106%, which missed. The worst are its only two of transition metals: Ti(NMe2)4 with NH3 is ten million times too slow, for no known reason, and Fe(CO)4 with H2, which changes spin, 20,000 times too fast. Its 20 activation energies are off by 7 kJ/mol (42%), which missed. In that order CCSD(T), which lacks that Ti case, is off by 6%, 16%, elevenfold, eightfold and 21%. Four more cases have no calculated rate. Nearly all the rates are of silanes and germanes, and none is of Mo, W, Ru, Rh or Ir, nor of an exchange between centres, a silylation, an addition to an oxo or a transfer of O.", "In 47 random cases with a rate, most of them small, a separate search from other random starts gave one over ten times higher in 1 (2%), by 300,000 times, and over ten times lower in 2.", "DFT refines only the potential's lowest saddle for a stage, unless that fails. "], "molecules": {"Co(tmeda)Cl2": {"spin": "quartet", "reacting_bonds": ["C–H 1.11 Å, order 0.93"], "charges_e": ["Co +0.26", "C -0.02"], "dipole_D": 8.75, "symmetry_number": 2}, "H": {"spin": "doublet", "dipole_D": 0.0, "symmetry_number": 1}, "Co(CH3N(CH3)CH2CHN(CH3)CH3)Cl2": {"spin": "triplet", "other_spins_over_it_kJ_mol": {"quintet": {"ωB97M-V": 20.2, "PW6B95-D3(BJ)": 35.6, "PBE0-D3(BJ)": 27.9, "r²SCAN-D4": 43.1}}, "charges_e": ["Co +0.24"], "dipole_D": 6.86, "symmetry_number": 1}, "H2": {"spin": "singlet", "reacting_bonds": ["H–H 0.76 Å, order 1.00"], "dipole_D": 0.0, "symmetry_number": 2}}, "reaction_enthalpy_at_298_K_kJ_mol": {"ωB97M-V": -35.0, "PW6B95-D3(BJ)": -58.3, "PBE0-D3(BJ)": -42.8, "r²SCAN-D4": -77.1, "range": "42.1 kJ/mol, 79% of their mean size", "signs": "agree"}, "of_which_zero_point_kJ_mol": -9.9, "reaction_entropy_at_298_K_J_mol_K": 34.5, "ωB97M-V_reaction_free_energy_at_1_bar_kJ_mol": {"100 °C": -47.6, "200 °C": -50.8, "300 °C": -54.0, "400 °C": -57.2}, "paths": [{"whole_spin": "triplet", "tries": 264, "path": "The lowest found. A lower one may exist.", "stages": [{"saddle_between": "the reactants' complex and the products' complex, by descents in DFT", "imaginary_mode_cm-1": "1076i", "enthalpy_over_the_free_reactants_at_298_K_kJ_mol": {"ωB97M-V": 43.5, "PW6B95-D3(BJ)": 20.0, "PBE0-D3(BJ)": 17.0, "r²SCAN-D4": -15.3, "range": "58.8 kJ/mol, 246% of their mean size", "signs": "differ"}, "of_which_zero_point_kJ_mol": -4.6, "entropy_at_298_K_J_mol_K": -86.3, "parting": ["C–H 1.42 Å, order 0.43"], "forming": ["H–H 0.99 Å, order 0.46"], "other_bonds_between_the_two": ["Co–H 1.74 Å, order 0.38"], "charge_on_the_first_reactants_atoms_e": 0.01, "spin_on_them": 2.16, "structure_Å": "Co 0.00 0.00 0.00; C -2.29 1.13 -3.35; H -2.79 1.42 -4.29; H -1.93 0.09 -3.44; H -1.41 1.77 -3.22; N -3.23 1.27 -2.25; C -4.46 0.52 -2.45; H -5.19 0.77 -1.67; H -4.89 0.79 -3.43; H -4.28 -0.57 -2.44; C -2.75 1.28 -0.95; H -3.57 1.22 -0.22; H -2.07 0.06 -0.69; C -1.68 2.31 -0.58; H -2.17 3.27 -0.33; H -1.01 2.48 -1.43; N -0.84 1.86 0.55; C 0.28 2.80 0.75; H 0.87 2.86 -0.18; H 0.92 2.42 1.55; H -0.09 3.81 1.02; C -1.61 1.71 1.79; H -0.93 1.40 2.59; H -2.10 2.67 2.06; H -2.37 0.93 1.68; Cl 0.59 -1.01 1.85; Cl 0.98 0.46 -1.93; H -1.50 -0.73 -0.48"}]}], "rates": {"°C": [100, 200, 300, 400], "log10_rate_constant_cm3_per_molecule_and_s": {"ωB97M-V": [-16.7, -15.5, -14.6, -14.0], "PW6B95-D3(BJ)": [-13.5, -12.9, -12.5, -12.2], "PBE0-D3(BJ)": [-13.0, -12.6, -12.2, -12.0], "r²SCAN-D4": [-9.1, -9.3, -9.5, -9.6], "range": [7.6, 6.2, 5.1, 4.4]}, "ωB97M-V_log10_chance_per_collision": [-8.1, -6.9, -6.1, -5.5], "ωB97M-V_limited_at_300_°C_by": "a saddle", "ωB97M-V_tunnelling_factor_at_the_highest_saddle": [2.2, 1.6, 1.4, 1.3]}, "doubts": ["Some of these results are doubtful; see the notes after them."], "notes_on_the_results": {"doubts": ["Co(CH3N(CH3)CH2CHN(CH3)CH3)Cl2 mixes spins (⟨S²⟩ is 2.60 in ωB97M-V, for 2), so one determinant describes it poorly, and nothing was projected out.", "The triplet saddle mixes spins (⟨S²⟩ is 2.83 in ωB97M-V, for 2), so one determinant describes it poorly, and nothing was projected out.", "On the potential the triplet saddle's descent towards the products stops in a strained form, about 69 kJ/mol over them. The way between the two wasn't sought, so the barrier may be higher."]}, "run_times": ["search over shapes, conformers and spins, with the learned potential OrbMol-v2, 2 runs (26 to 27 atoms): 89 to 149 s each on 16 vCPUs (AMD EPYC).", "ωB97X-D3(BJ) relaxations and vibrations, and single points in four functionals, in PySCF, 2 runs (26 to 27 atoms): 9,839 to 15,200 s each on 16 vCPUs (AMD EPYC).", "ωB97X-D3(BJ) relaxations and vibrations, and single points in four functionals, in PySCF, 2 runs (1 to 2 atoms): 3 to 8 s each on 4 vCPUs (AMD EPYC).", "search over shapes, conformers and spins, with the learned potential OrbMol-v2 (2 atoms): 12 s on 4 vCPUs (Intel Xeon).", "search for a reaction's path, with the learned potential OrbMol-v2, 2 runs (28 atoms): 596 to 3,739 s each on 16 vCPUs (AMD EPYC, Intel Xeon).", "ωB97X-D3(BJ) saddle search and vibrations, and single points in four functionals, in PySCF (28 atoms): 24,583 s on 16 vCPUs (AMD EPYC)."]}